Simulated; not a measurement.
{"property": "ideal tensile strength", "host": "LaAlO3", "host_structure": "rhombohedral perovskite", "load": "tension along [1 0 -1 0]", "series": ["Ideal strengths of rhombohedral perovskite LaAlO3", "The ideal strength of rhombohedral perovskite crystals in tension along [1 0 -1 0]"], "definition": "The crystal is stretched along [1 0 -1 0], which is z, with its atoms and the other five stresses relaxed. The x axis is along [-1 2 -1 0]. The ideal strength is the first peak of the true stress against the engineering strain, along a path that keeps the cell's periodicity and the symmetry that the load leaves. It is an upper bound for a crystal with no defects, and real ones usually fail far below it.", "method": "r²SCAN, PBEsol and RPBE each relaxed the crystal and followed its own path, in VASP 6.6.1 (a patched build), in a cell of 10 atoms with 216 k-points and Gaussian smearing of 0.07 eV. All values are from plane waves to 600 eV and the PAW datasets La_GW, Al and O_GW_new. Stresses were corrected for the basis's Pulay stress. An optimiser of ours relaxed whatever the load's symmetry leaves free, until what was left should change the stress by about 1% or 0.02 GPa, though a point, even the peak, can be some 6% high where the crystal is about to give way. The highest point was then nudged, within that symmetry, and relaxed again more tightly. A fall of under 2% or 0.03 GPa isn't counted as a peak. The peak is the highest calculated point, so its strain can be off by half a step, and its stress can be about 2% low. HSE06 is a single point at r²SCAN's peak, on 27 k-points. Its stress is the slope of its energy along that path, with r²SCAN's change to the finer mesh added, so it only estimates its own peak. The runs had no spin. r²SCAN's path was tested near its highest stress, and further back if it was unstable there. The test took the phonons by finite displacements (Phonopy), at the 2 wavevectors of a supercell of 20 atoms with 32 k-points, and long waves in every direction from the elastic constants under that stress. It misses instabilities at other wavevectors, and any that has healed by that strain. Wavevectors are in the conventional cell's reciprocal vectors. A long wave's stiffness isn't given where a phonon at Γ is imaginary. Gaps are those on the k-mesh. There is no spin–orbit coupling, zero-point motion or temperature.", "known_errors": "On the cases calculated so far, the main method missed its check against published measurements, most of them taken from abstracts or at second hand: the limit in tension should be at least the strength of the best whiskers, nanowires and sheets, and was 2.4 times that at the median of 31 axes. But it was over 10% below in 5, mostly fcc metals along [1 1 0], whose measurements are themselves doubtful. Over all, the order was right in 84% of the pairs whose measurements differ by over 30%. In a sample of cases, a finer k-mesh with less smearing moved most peaks by under 1%, but several metals' by up to 7%. Where a curve pauses, the mesh can also decide whether that pause counts as the first peak, and so change the value severalfold. Single points in a second code, our DFT code, on the same structures gave most peak stresses within 2%, and all over 1 GPa within 6%. Where PBEsol's peak was estimated in the same way as HSE06's, as a test, it missed that functional's own by 1% at the median, but by over 10% in a few cases.", "doubts": ["Some of these results are doubtful; see the notes after them."], "peak_stress_GPa": {"r2SCAN": 29.0, "PBEsol": 27.9, "RPBE": 21.8, "HSE06": 28.3}, "agreement": "The methods span 7.2 GPa, or 27% of their mean size.", "strain_at_the_peak_percent": {"r2SCAN": 17.5, "PBEsol": 17.5, "RPBE": 17.5}, "how_the_path_ends": {"r2SCAN, PBEsol and RPBE": "The stress passes through a smooth peak."}, "earlier_instability": "In r²SCAN the path becomes unstable at about 10.2% strain and 24.2 GPa, which is 84% of its highest stress, by a soft phonon at Γ. Beyond that the crystal would leave this path. It may fail there, or turn into a less symmetric form that carries more, which wasn't followed.", "peak_stress_over_modulus_under_this_load_r2SCAN": 0.228, "unstrained_crystal": {"space_group": "R-3c (167)", "conventional_cell_to_which_the_indices_refer": {"r2SCAN": {"a_ang": 5.365, "c_ang": 13.103, "gamma": 120.0}, "PBEsol": {"a_ang": 5.354, "c_ang": 13.047, "gamma": 120.0}, "RPBE": {"a_ang": 5.456, "c_ang": 13.295, "gamma": 120.0}}, "modulus_under_this_load_from_the_elastic_constants_r2SCAN_GPa": 127, "the_same_from_a_parabola_through_the_path's_first_three_points_r2SCAN_GPa": 296, "structure_r2SCAN": {"cell_ang": [[0.0, 4.368, 3.097], [2.683, 4.368, -1.549], [-2.683, 4.368, -1.549]], "atoms_ang": ["La 0.000 3.276 0.000", "La 0.000 9.827 0.000", "Al 0.000 0.000 0.000", "Al 0.000 6.551 0.000", "O 1.261 7.643 0.913", "O 0.160 7.643 -1.549", "O -1.421 7.643 0.636", "O -1.261 5.460 -0.913", "O -0.160 5.460 1.549", "O 1.421 5.460 -0.636"]}}, "path_r2SCAN": {"columns": ["strain_percent", "stress_GPa", "energy_meV_per_atom", "volume_change_percent", "strain_along_x_percent", "strain_along_y_percent", "the_Al–O_bond_that_stretches_most_ang", "gap_eV"], "rows": ["0.0 | 0.0 | 0.0 | 0.0 | 0.0 | 0.0 | 1.902 | 4.39", "1.0 | 3.01 | 1.0 | 0.5 | -0.4 | -0.1 | 1.915 | 4.14", "1.75 | 5.36 | 3.1 | 0.9 | -0.6 | -0.2 | 1.926 | 4.04", "2.5 | 7.65 | 6.4 | 1.4 | -0.8 | -0.3 | 1.937 | 4.0", "5.0 | 14.4 | 24.9 | 2.8 | -1.4 | -0.7 | 1.976 | 3.82", "7.5 | 19.8 | 53.3 | 4.3 | -2.0 | -1.0 | 2.019 | 3.76", "10.0 | 24.0 | 89.3 | 5.7 | -2.7 | -1.3 | 2.065 | 3.67", "12.5 | 26.9 | 130.7 | 7.3 | -3.3 | -1.4 | 2.117 | 3.64", "15.0 | 28.3 | 175.3 | 9.0 | -3.9 | -1.4 | 2.175 | 3.62", "17.5 | 29.0 | 221.5 | 10.6 | -4.6 | -1.3 | 2.235 | 3.57", "20.0 | 28.6 | 267.6 | 12.4 | -5.3 | -1.1 | 2.302 | 3.49", "22.5 | 27.8 | 312.7 | 14.2 | -6.0 | -0.8 | 2.37 | 3.37"]}, "tests_of_stability_r2SCAN": {"columns": ["strain_percent", "lowest_phonon", "stiffness_of_the_softest_long_wave_GPa"], "rows": ["7.5 | 1.86 THz at Γ | 69.8", "10.0 | 1.54 THz at Γ | 56.1", "12.5 | 5.27i THz at Γ | –", "15.0 | 7.51i THz at Γ | –"]}, "path_PBEsol_strain_percent_and_stress_GPa": "0.0 0.0; 1.0 2.74; 1.75 4.97; 2.5 7.14; 5.0 13.6; 7.5 18.8; 10.0 22.8; 12.5 25.7; 15.0 27.4; 17.5 27.9; 20.0 27.7; 22.5 26.7", "path_RPBE_strain_percent_and_stress_GPa": "0.0 0.0; 1.0 2.6; 2.5 6.36; 5.0 11.8; 7.5 15.9; 10.0 18.7; 12.5 20.8; 15.0 21.6; 17.5 21.8; 20.0 21.5; 22.5 20.9", "at_the_highest_stress_r2SCAN": {"space_group": "C2/c (15)", "stresses_xx_yy_zz_yz_xz_xy_GPa_tension_positive": [-0.05, -0.03, 29.0, 0.04, 0.0, 0.0], "bonds_in_the_cell_with_their_lengths_unstrained_and_here_ang": ["4 Al–O: 1.90 to 2.24", "4 La–O: 2.68 to 2.94", "4 La–O: 2.52 to 2.61", "4 Al–O: 1.90 to 1.94", "4 La–O: 2.68 to 2.70", "4 La–O: 2.68 to 2.61", "4 Al–O: 1.90 to 1.84", "2 La–O: 2.52 to 2.37"], "structure": {"cell_ang": [[0.0, 4.31, 3.168], [2.56, 4.31, -2.291], [-2.56, 4.31, -2.291]], "atoms_ang": ["La 0.092 3.233 -0.353", "La -0.092 9.698 -1.060", "Al 0.000 0.000 0.000", "Al 0.000 6.465 -0.707", "O 1.169 7.504 0.435", "O 0.286 7.543 -2.644", "O -1.391 7.581 -0.264", "O -1.169 5.426 -1.848", "O -0.286 5.388 1.231", "O 1.391 5.349 -1.149"]}}, "gaps_there_on_HSE06's_mesh_eV": {"HSE06": 4.75, "r2SCAN": 3.66}, "notes_on_the_results": {"doubts": ["A soft mode at Γ (0.84 THz) probably makes this crystal much more compliant over its first few tenths of a per cent of strain. So the modulus from the elastic constants is under half the path's slope, and the peak's ratio to it is unusually high."]}, "run_times": ["r²SCAN relaxation of the crystal, in VASP (10 atoms): 244 s on 32 vCPUs (Intel Xeon).", "r²SCAN relaxations along the path, in VASP, 3 runs (10 atoms): 1,334 to 1,582 s each on 32 vCPUs (AMD EPYC, Intel Xeon).", "HSE06 single point at the peak, in VASP (10 atoms): 631 s on 32 vCPUs (Intel Xeon).", "r²SCAN single point at the peak, in VASP (10 atoms): 38 s on 32 vCPUs (Intel Xeon).", "r²SCAN phonons and stiffness of the unstrained crystal, in VASP (20 atoms): 1,487 s on 32 vCPUs (Intel Xeon).", "r²SCAN phonons and stiffness of the strained crystal, in VASP, 4 runs (20 atoms): 2,721 to 3,060 s each on 32 vCPUs (AMD EPYC, Intel Xeon).", "PBEsol relaxation of the crystal, in VASP (10 atoms): 112 s on 32 vCPUs (AMD EPYC).", "PBEsol relaxations along the path, in VASP (10 atoms): 980 s on 32 vCPUs (AMD EPYC).", "RPBE relaxation of the crystal, in VASP (10 atoms): 162 s on 32 vCPUs (AMD EPYC).", "RPBE relaxations along the path, in VASP (10 atoms): 934 s on 32 vCPUs (Intel Xeon)."]}